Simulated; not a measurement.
{"material": "Fm-3m VN(100) on F-43m AlAs(100)", "family": "metals on semiconductors and insulators", "design": {"substrate": "AlAs", "film": "VN", "fit": 1}, "method": "One abrupt interface between two stoichiometric slabs in vacuum, at 0 K, with the film strained to the substrate. Indices are on the axes of each space group's standard setting. Each crystal was relaxed beforehand in r²SCAN+rVV10 in VASP. The learned potential PET-MAD ranked its faces and endings, and with D3 chose the arrangement, and but for magnetic metals and some other magnets set the film's thinning and inner displacements and each slab's far face, which DFT holds as they are. r²SCAN+rVV10 in our DFT code (PAW, 480 eV, dipole correction) relaxed up to 6 Å on each side of the interface, and the same atoms of each slab alone, for up to three pairs of endings. The values are those of the pair with the highest work of separation less the cost of its two cuts, which is the potential's less what the bare slabs gain in DFT. Band edges are those of the unstrained bulk crystals in HSE06, plus any spin–orbit shift from r²SCAN in VASP, lined up by the atoms' potentials in each slab's middle, and followed to the interface along any field there.", "check_against_measurements": {"summary": "The barriers were compared with published measurements on 249 pairs, whatever face was measured and with a pair's two barriers related by its measured gap, and were 0.45 eV off for electrons and 0.53 for holes (root mean square), with the largest misses on wide gaps. Their differences between two substrates under one metal beat predicting none, though for electrons only narrowly without the gaps of over 5 eV, but those between two metals on one substrate didn't: they were 0.44 eV off against 0.38, though 70% of those measured at 0.2 eV or more had the right sign. The works were compared with those of 62 pairs, mostly from liquid drops on ceramics or glass and then raised by 28% (the median by which the solid metals' calculated surface energies exceed their liquids' measured surface tensions), and were 0.76 J/m² too high on average, most of all on nitrides, SiC and diamond, and their differences were worse than predicting none (1.04 against 0.54 J/m²). The dipole is unchecked. Where two metals' barriers were calculated to differ by 0.65 eV or more, the measured difference was typically a third of that, so a ranking of metals is the calculation's, and may not hold in real contacts. The 25 electron barriers that were calculated at 0.6 eV or less, with 1.5 eV or more for holes, were 0.5 eV too low on average. About a fifth of the library was added after this comparison: most of its magnets, ordered alloys and semimetals, every crystal of over 24 atoms, and those with Pr, Nd or a noble gas. Eleven electron barriers with those metals, seven of them Cr's, were then 0.77 eV off, or 0.43 without Cr on BN, which was 2.2 eV too low. Three more were stopped unfinished.", "properties": {"electron barrier": {"bar": "missed, with an error in a change of substrate of 0.63 eV, against a bar of 0.40 and 1.31 for predicting no change", "least_change_taken_as_resolved": "0.65 eV"}, "hole barrier": {"bar": "missed, with an error in a change of substrate of 0.80 eV, against a bar of 0.40 and 1.71 for predicting no change", "least_change_taken_as_resolved": "0.8 eV"}}, "failed": {"a barrier's change between two metals on one substrate": "an error of 0.44 eV, against a bar of 0.40 and 0.38 for predicting no change", "work of separation": "an error in a change of 1.04 J/m², against a bar of 0.45 and 0.54 for predicting no change"}}, "known_limit": "Against measurements of liquid metals on crystals with a gap, this method's works of separation did worse than predicting no change. They are those of ideal, clean faces, and can be many times the measured ones, above all on diamond, SiC and nitrides. Our DFT code often warns that a k-mesh, which is shifted off Γ, lacks the crystal's symmetry. For 107 bulk crystals with that warning, the HSE06 gaps were within 0.1 eV of VASP's. Its effect on the slabs is untested.", "warnings": ["VN is taken to have no magnetic order, and so has no spin here, whether or not r²SCAN would give it a moment.", "Nothing tests how far the two crystals would react in time, or whether this interface could be grown. Other faces, endings or oxygen contents can give very different values."], "caution": "Some of these results are doubtful; see the notes after them.", "substrate": {"formula": "AlAs", "space_group": "F-43m", "lattice_lengths_A": [5.667, 5.667, 5.667], "face": "(100)", "cells_in_the_ending": 2, "outer_planes_before_relaxing": "Al, As₂ at 1.4 Å, Al₂ at 2.8 Å", "on_the_relaxed_bare_face": "each element's outermost atom lies at a depth of 0.0 Å for As and 0.1 Å for Al", "hse06_gap_eV": 1.98, "r2scan_rvv10_gap_without_spin_orbit_coupling_eV": 1.76, "spin_orbit_coupling_included": true, "bare_ionisation_energy_eV": 5.73, "bare_electron_affinity_eV": 3.75}, "film": {"formula": "VN", "space_group": "Fm-3m", "lattice_lengths_A": [4.099, 4.099, 4.099], "face": "(100)", "cells_in_the_ending": 1, "outer_planes_before_relaxing": "VN, VN at 2.0 Å", "on_the_relaxed_bare_face": "each element's outermost atom lies at a depth of 0.0 Å for N and 0.3 Å for V", "note": "The lattice lengths are the unstrained crystal's, and the bare levels the strained film's.", "bare_work_function_eV": 3.82}, "fit": "4 cells of VN(100) on 2 of AlAs(100), with [01-1] along [001], in 32.1 Å² and 76 atoms; the film is strained by −2.2% and −2.2% in the plane and +1.5% along its normal", "values": {"electron_barrier_eV": 1.17, "hole_barrier_eV": 0.81, "work_of_separation_J_per_m2": 1.37, "shortest_distance_across_A": 1.89, "interface_dipole_eV": -1.1}, "standard_errors": {}, "definitions": {"electron_barrier_eV": "The substrate's conduction edge less the Fermi level.", "hole_barrier_eV": "The Fermi level less the substrate's valence edge.", "work_of_separation_J_per_m2": "The energy to part the interface into two relaxed slabs, with the film still strained.", "shortest_distance_across_A": "The shortest distance between an atom of the substrate and one of the film.", "interface_dipole_eV": "How far joining raises the film's levels against the substrate's, from where a common vacuum level puts them."}, "search": ["the learned potential PET-MAD, with D3's dispersion, relaxed 32 placings of 2 pairs of endings, and has a work of separation of 1.53 J/m² for this one", "AlAs(100) is made neutral by a partly filled outer plane, and ends, before relaxing and in 2 cells of its face, in Al, As₂ at 1.4 Å, Al₂ at 2.8 Å", "VN ends, before relaxing and in one cell of its face, in VN, VN at 2.0 Å"], "other_endings": ["in the same DFT with AlAs ending in As, Al₂ at 1.4 Å, As₂ at 2.8 Å, which ranks 1.07 J/m² behind: electron barrier 0.59 eV, hole barrier 1.39 eV, dipole −1.46 eV and work of separation 0.61 J/m², with a bare ionisation energy of 6.67 eV for AlAs and V–As nearest across (its joined cell's furthest atom, of Al, moved 0.57 Å; less sure, for states deep in a bare slab's gap)"], "bonding": "shortest distance across 1.89 Å (N–Al, the film's atom first); contacts within 1.17 times their covalent radii and 0.7 Å of both atoms' shortest: N–Al 3.1 per nm² at 1.89 Å, V–As 6.2 per nm² at 2.77 Å", "structure": {"cell_A": [[4.007, 4.007, 0.0], [-4.007, 4.007, 0.0], [0.0, 0.0, 44.8]], "symbols": "Al As As Al Al As As Al Al As As Al Al As As Al Al As As Al Al As As Al Al As As Al V N V N V N V N V N V N V N V N V N V N V N V N V N V N V N V N V N V N V N V N V N V N V N V N", "substrate_atoms": 28, "positions_from_the_learned_potential_A": [[-2.0, 6.01, 7.42], [-2.0, 3.73, 7.25], [2.0, 4.29, 7.25], [0.0, 8.01, 8.72], [-0.0, 4.0, 8.72], [-0.02, 6.01, 10.17], [0.01, 2.0, 10.17], [-2.0, 6.01, 11.58], [2.0, 6.01, 11.58], [-2.0, 4.01, 13.0], [2.0, 4.01, 13.0], [-0.0, 0.0, 14.41], [0.0, 4.01, 14.41], [-0.0, 6.01, 15.83], [0.0, 2.0, 15.83], [-2.0, 6.01, 17.25], [-2.0, 2.0, 17.25], [-2.0, 4.01, 18.66], [2.0, 4.01, 18.66], [-0.0, 0.0, 20.08], [0.0, 4.01, 20.06], [0.0, 6.0, 21.49], [0.0, 2.02, 21.49], [2.0, 2.01, 22.9], [-2.0, 2.01, 22.9], [-2.23, 4.01, 24.34], [2.23, 4.01, 24.33], [0.0, 4.01, 25.06], [-1.87, 2.03, 37.28], [-1.87, 4.04, 37.55], [0.13, 6.03, 35.48], [-1.87, 2.02, 35.33], [-1.87, 2.03, 33.28], [0.13, 6.04, 33.28], [-0.03, 5.94, 31.34], [-2.02, 2.08, 31.18], [-1.99, 2.12, 29.01], [0.01, 5.98, 29.18], [-0.0, 6.09, 27.24], [-2.01, 2.01, 27.01], [0.13, 4.04, 37.28], [0.13, 6.04, 37.55], [-1.87, 4.03, 35.48], [0.13, 4.03, 35.33], [0.13, 4.03, 33.28], [-1.87, 4.03, 33.28], [-2.02, 4.12, 31.32], [-0.01, 3.97, 31.17], [0.01, 3.95, 28.98], [-1.99, 4.08, 29.17], [-2.12, 4.0, 27.1], [-0.0, 4.01, 26.96], [-3.88, 4.04, 37.28], [0.13, 2.03, 37.55], [2.14, 4.03, 35.48], [-3.87, 4.03, 35.33], [-3.88, 4.03, 33.28], [2.13, 4.03, 33.28], [1.96, 4.12, 31.32], [-0.01, 7.98, 31.18], [0.01, 7.96, 29.05], [2.0, 4.08, 29.17], [2.11, 4.0, 27.1], [0.0, 0.02, 26.99], [-1.87, 6.04, 37.28], [2.14, 4.04, 37.55], [0.13, 2.02, 35.48], [-1.87, 6.03, 35.33], [-1.87, 6.04, 33.28], [0.13, 2.03, 33.28], [-0.03, 1.93, 31.35], [1.99, 2.08, 31.18], [2.01, 2.11, 29.01], [0.0, 1.98, 29.19], [-0.0, 1.96, 27.25], [2.0, 2.01, 27.0]], "relaxed_positions_A": [[-2.0, 6.01, 7.42], [-2.0, 3.73, 7.25], [2.0, 4.29, 7.25], [0.0, 8.01, 8.72], [-0.0, 4.0, 8.72], [-0.02, 6.01, 10.17], [0.01, 2.0, 10.17], [-2.0, 6.01, 11.58], [2.0, 6.01, 11.58], [-2.0, 4.01, 13.0], [2.0, 4.01, 13.0], [0.0, 0.0, 14.41], [0.0, 4.01, 14.41], [0.0, 6.01, 15.83], [0.0, 2.0, 15.83], [-2.0, 6.01, 17.25], [-2.0, 2.0, 17.25], [-2.0, 4.01, 18.66], [2.0, 4.01, 18.66], [-0.0, -0.0, 20.09], [-0.0, 4.01, 20.07], [-0.0, 6.0, 21.49], [-0.0, 2.02, 21.49], [2.0, 2.0, 22.93], [-2.0, 2.0, 22.93], [-2.26, 4.01, 24.34], [2.25, 4.01, 24.34], [-0.0, 4.01, 25.01], [-2.0, 2.0, 37.33], [-2.0, 4.0, 37.6], [0.01, 6.0, 35.52], [-1.99, 1.99, 35.38], [-2.0, 2.0, 33.33], [0.01, 6.0, 33.33], [-0.0, 6.0, 31.38], [-2.01, 2.0, 31.21], [-2.01, 1.98, 29.01], [-0.0, 6.0, 29.17], [-0.0, 6.08, 27.23], [-2.01, 2.0, 26.98], [0.0, 4.0, 37.33], [0.01, 6.01, 37.6], [-2.0, 4.0, 35.52], [0.01, 4.0, 35.38], [0.01, 4.0, 33.33], [-2.0, 4.0, 33.33], [-1.99, 4.01, 31.36], [-0.0, 4.0, 31.19], [-0.0, 4.01, 28.97], [-2.0, 3.99, 29.18], [-2.12, 4.0, 27.11], [-0.0, 4.0, 26.9], [-4.0, 4.0, 37.33], [0.01, 2.0, 37.6], [2.01, 4.0, 35.52], [-4.0, 4.0, 35.38], [-4.0, 4.0, 33.33], [2.01, 4.0, 33.33], [1.98, 4.01, 31.36], [-0.0, 8.01, 31.2], [-0.0, 8.01, 29.04], [2.0, 3.99, 29.18], [2.12, 4.0, 27.11], [-0.0, -0.01, 26.95], [-2.0, 6.01, 37.33], [2.01, 4.0, 37.6], [0.01, 1.99, 35.52], [-1.99, 6.0, 35.38], [-2.0, 6.0, 33.33], [0.01, 2.0, 33.33], [-0.0, 1.99, 31.38], [2.0, 2.0, 31.21], [2.0, 1.98, 29.01], [-0.0, 2.01, 29.17], [-0.0, 1.92, 27.23], [2.0, 2.0, 26.98]], "largest_force_eV_per_A": 0.068}, "notes_on_the_results": {"warnings": ["AlAs's bare levels, and so the dipole, are those of its partly filled plane, and may be far from a real surface's. So may the line-up, where the crystals hardly bond.", "Alone, the slab of AlAs has rearranged, moving an atom of Al by 1.4 Å. Its bare levels are that slab's, and the work is measured against it."]}, "run_times": ["structure search with the learned potential PET-MAD and D3 (76 atoms): 177 s on 16 vCPUs (AMD EPYC).", "r²SCAN+rVV10 potentials and edges of a bulk crystal in our DFT code (2 atoms): 4 s on 16 vCPUs (AMD EPYC).", "HSE06 band edges of a bulk crystal in our DFT code (2 atoms): 6 s on 16 vCPUs (AMD EPYC).", "r²SCAN+rVV10 relaxation of a slab in our DFT code, 6 runs (28 to 76 atoms): 32 to 1,165 s each on 16 vCPUs (AMD EPYC, Intel Xeon).", "r²SCAN+rVV10 single point of a slab in our DFT code, 5 runs (28 to 76 atoms): 46 to 336 s each on 16 vCPUs (AMD EPYC, Intel Xeon)."]}